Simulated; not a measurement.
{"formula": "Cs2NaGdAt6", "space_group": "Fm-3m", "property": "orbital make-up of the electronic states", "method": {"name": "r²SCAN+rVV10, with Löwdin's projections of the states", "program": "our DFT code", "known_error": "In our tests on 61 crystals, our DFT code and VASP agreed within 0.05 eV on a centre and 1 point on a share nine times in ten, but another choice of orbitals often changes a share by 10 to 60% of itself, and typically moves a centre by 0.1 eV, or by 0.3 for an early metal's d and 0.7 for a metal's p."}, "notes": ["Our DFT code projects the states on free atoms' orbitals, made orthogonal by Löwdin's method, and our own script averages over energy, so counts and shares are approximate.", "A shell's centre is the mean energy of the middle 80% of its filled states, over all its element's atoms, and its marks are the means around their 10% and 90% points. Its count includes its share of the bonds, so a formally empty shell has one too.", "r²SCAN puts Gd's filled 4f states about 3 eV too high, and its empty ones too low.", "Energies are from the valence-band top, and states are counted down to −12 eV, or −17 for Cs 5p, Gd 5d and At 6p. A shell may have gaps between its marks, so its centre is a mean and needn't be a level. Weight in a distant band can pull a mark far out, and the centre too.", "The shares of the highest filled and the lowest empty state are means over any states that are degenerate with them. Those within 0.3 eV can differ, since a flatter band nearby can outweigh that state.", "The rest of the states lies in shells that aren't named, such as most elements' outer s, or in no orbital, as between the atoms. Most metals' empty p shells aren't projected on, so their neighbours' counts and shares take in part of that weight.", "The empty d shell of Cs isn't projected on, so the other atoms' shares take in part of that weight.", "The d shell of Gd is wide enough to take in part of the neighbours' states, so its weight in the filled states can be too high.", "These states are calculated without spin–orbit coupling, which would split At 6p, Cs 5p and Gd 4f.", "The remaining notes are on the crystal's structure and ground state.", "Nearly all the compounds of At from which the hull is built are copies of like elements' compounds, so a missing competing phase is likelier than usual.", "Spin–orbit coupling, left out unless a result names it, is strong in At. In our r²SCAN tests it raised four astatides' formation energies by 0.2 eV per At atom, lowered KAtF₄'s by as much, and narrowed the astatides' gaps by up to 0.9 eV.", "The gap in r²SCAN+rVV10 is typically 20 to 30% too narrow, by our tests.", "With spin–orbit coupling a gap in r²SCAN+rVV10 is usually too narrow, so it needn't be nearer the real one than the gap without.", "r²SCAN+rVV10 can choose the wrong magnetic order, or give one to a crystal that really has none."], "caution": "The crystal's structure or ground state is in some doubt; see the notes after the results.", "structure": {"cell": {"a": 12.475}, "sites": [["Cs", "8c", 0.25, 0.25, 0.25], ["Na", "4a", 0, 0, 0], ["Gd", "4b", 0.5, 0.5, 0.5], ["At", "24e", 0.2512, 0, 0]], "relaxed_in": "r²SCAN+rVV10", "starting_structure": "a guess, made by putting other elements into another crystal's structure, with its cell estimated from like compounds, by learned potentials and a fit to DFT's volumes"}, "values": {"filled_shells": {"Cs 5p": {"electrons_per_atom": 6.0, "centre_eV": -7.99, "lower_mark_eV": -8.0, "upper_mark_eV": -8.0}, "Gd 5d": {"electrons_per_atom": 1.9, "centre_eV": -2.23, "lower_mark_eV": -9.9, "upper_mark_eV": -1.1}, "Gd 4f": {"electrons_per_atom": 7.1, "centre_eV": -4.83, "lower_mark_eV": -4.9, "upper_mark_eV": -4.8}, "At 6p": {"electrons_per_atom": 5.5, "centre_eV": -1.28, "lower_mark_eV": -2.4, "upper_mark_eV": -0.4}}, "shares_within_0.3_eV_of_the_valence_band_top_percent": {"At 6p": 99, "the rest": 1}, "shares_within_0.3_eV_of_the_conduction_band_bottom_percent": {"Gd 4f": 98, "At 6p": 1, "the rest": 1}, "shares_of_the_highest_filled_state_percent": {"At 6p": 100}, "shares_of_the_lowest_empty_state_percent": {"Gd 4f": 99, "the rest": 1}, "other_spins_edge_below_the_valence_band_top_eV": 0.01, "other_spins_edge_above_the_conduction_band_bottom_eV": 0.7, "top_and_bottom_have_opposite_spins": true}, "ground_state": {"method": "r²SCAN+rVV10", "program": "our DFT code", "energy_above_hull_meV_per_atom": 24, "magnetic_order": "ferromagnetic", "kind_of_order_is_decided_in_this_method": false}, "notes_on_the_results": {"notes": ["The highest energy at which Cs 5p holds most of the states is −7.96 eV, and the next band begins 3.10 eV above that.", "The remaining notes are on the crystal's structure and ground state.", "The magnetic order is undecided, since the lowest states are too close to rank with confidence. The spins lie 8.8 Å or more apart and hardly couple, so they would be paramagnetic at all but the lowest temperatures."]}, "run_times": {"this_property": ["Our DFT code, r²SCAN+rVV10 single point with density of states (10 atoms, 4×4×4 k-mesh, 8×8×8 k-mesh for the density of states, spin-polarised): 41 s on 16 vCPUs (Intel Xeon)."]}}